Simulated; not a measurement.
{"what": "One Ar atom of 25 eV hits hydroxylated monoclinic HfO₂(-111), with 2.3 terminal OH and 2.3 bridging OH per nm², along the normal, as an ion from a plasma would", "aimed_at": "a point 0.1 Å from the highest Hf atom", "series": "Other records change one of the energy, the projectile, the angle, the aim and the surface.", "method": "Born–Oppenheimer dynamics on r²SCAN forces from plane-wave PAW DFT in VASP, at a cutoff of 400 eV, with the PAW files H_GW, O_GW_new, Hf_sv_GW and Ar_GW, the Γ point, Gaussian smearing of 0.08 eV and no dipole correction. Our script moved the atoms by velocity Verlet, with a varying time step. The slab was relaxed in r²SCAN, to forces of 0.04 eV/Å, and starts at rest, with no thermal or zero-point motion. The Ar arrives as a neutral atom with 25 eV far from the surface, and stands for an ion that has been neutralised on its way in. The atoms at the slab's back are on weak springs, with friction and a mass of at least 16 daltons, so that they take up the shock as a deep solid would. Atoms over 4.6 Å to the side of the first contact have a weaker friction, which takes up what would have spread sideways, unless the projectile has touched them or they're off their sites. Spin-polarised states are tried as atoms come loose. They're also tried every 70 steps while a bond is broken. From 160 fs on, up to 32 more trials come every four steps while a recoil of B, C, N, O, S, Se, Mo or W that has been torn from its bonds has no moment, or has come back with a high spin (when a lower one is tried), and up to 20 of them every ten steps while a bond is broken and there's no spin. A torn recoil counts as loose. If a trial's state is lower, and the atom or group that gains the moment is loose, that gets the difference back as motion, having been pulled back by too high a state. Otherwise the difference is lost. Whatever comes clear of the slab is taken out of the cell, and its energy is corrected for the rest of its way by calculating it and the slab apart. The run ends 60 fs after the last atom had 1 eV or was on its way out, or at a limit of time or steps. It goes on for up to 510 fs after the hardest collision while a halogen, or a projectile heavier than He, is driven in and most of the energy is potential, since it may then rebound. This one first stopped at 160 fs, and was continued in case a displaced atom had been slow only at its turning point. If a bond has changed, an atom other than H is over 2 Å from its place, or the slab has gained or lost an atom, it's then relaxed with its back held, which is a sudden quench.", "surface": "The slab was cut from the bulk crystal, with 3 trilayers, of which the lowest is held. Water was split on it, at places that were sought with the learned potential PET-MAD and ranked in r²SCAN+rVV10. Its back has the same ending, which is held too. A terminal OH can lean over to bridge two Hf at almost no change of energy, so an adsorbate can move it. On the like face of ZrO₂ every OH is bridging. For this impact it was thickened by 3.2 Å of its crystal. The cell is Hf₄₈O₁₀₂H₁₂, over 131 Å², and 14.5 Å thick. Here only 39 atoms count as its back, and the rest are free.", "known_errors": "This is one trajectory, and no yield or mean. The first collision changes smoothly with the aim and the energy, but what leaves and what damage stays can change wholly with a shift of a few tenths of an Å, as a real surface's vibrations would bring. The surface is undamaged, where one under a plasma is soon disordered. The electrons stay in their ground state, so an ion's neutralisation energy and any heating of the electrons are left out. Along the part of its path that lies no more than 1 Å outside the slab, Lindhard and Scharff's formula puts the projectile's loss to them at 1.8 eV (7% of its energy), which is only a rough guide for so slow an atom, and ignores the slab's gap, which should lessen it. The usual cells' sizes and frictions were tested with the learned potential NEP89 and a ZBL repulsion, on 780 impacts of Ar at 25 to 75 eV on 13 surfaces, against cells of about 800 to 1,500 atoms, which for the amorphous ones were wider but no deeper. The projectile's fate was the same in 97%, and the energy that it kept differed by a mean 0.4% of the impact's. Where either cell lost an atom off its top, both lost as many in about 70%. The counts of broken bonds differed by 28% of their mean. This sort of impact hasn't been checked against measurements.", "doubts": ["Some of these results are doubtful; see the notes after them."], "depths": "Depths count down from the host's top, which is the highest atom of its own elements in the slab at rest, outside any loose molecule, and are negative above that. Bonds are judged by distance.", "first_atoms_near_the_line_of_flight_in_r²SCAN": [{"atom": "O", "depth_Å": 0.67, "off_the_line_by_Å": 1.78, "bonded_to": "2 Hf and 1 H", "its_shortest_bond_Å": 1.0, "Bader_charge_e": -1.36}, {"atom": "Hf", "depth_Å": 1.72, "off_the_line_by_Å": 0.1, "bonded_to": "6 O", "its_shortest_bond_Å": 2.0, "Bader_charge_e": 2.64}, {"atom": "O", "depth_Å": 1.96, "off_the_line_by_Å": 1.96, "bonded_to": "3 Hf", "its_shortest_bond_Å": 2.06, "Bader_charge_e": -1.29}, {"atom": "O", "depth_Å": 3.2, "off_the_line_by_Å": 1.3, "bonded_to": "3 Hf", "its_shortest_bond_Å": 2.0, "Bader_charge_e": -1.28}], "outcome_in_r²SCAN": "The Ar is reflected, and keeps 10.84 eV (43.4% of its energy). Nothing else leaves within 541 fs. No bond is left broken or new.", "the_trajectory_in_r²SCAN": {"fs": 541, "steps": 367, "the_projectile's_greatest_depth_Å": 0.21, "its_closest_approaches_Å": {"H": 2.26, "Hf": 1.57, "O": 2.08}, "what_came_clear": [{"what": "Ar", "through": "the top", "clear_after_fs": 65, "kinetic_energy_far_away_eV": 10.84, "degrees_from_the_normal": 11, "turned_by_degrees": 169, "cost_of_the_rest_of_its_way_when_taken_out_eV": 0.04}], "greatest_kinetic_energy_of_one_of_the_slab's_atoms_eV": {"O": {"in_the_trajectory": 2.24, "from_a_head-on_collision_of_two_free_atoms": 20.42}, "Hf": {"in_the_trajectory": 11.18, "from_a_head-on_collision_of_two_free_atoms": 14.94}, "H": {"in_the_trajectory": 0.47, "from_a_head-on_collision_of_two_free_atoms": 2.4}}, "where_the_energy_is_at_the_end_eV": {"the_motion_of_all_that_left": 10.84, "the_motion_of_all_that_stayed": 4.88, "potential_energy": 4.24, "taken_up_by_friction": 6.27, "lost_by_the_total's_error": -1.23}, "some_steps": {"columns": ["fs", "the projectile's depth, Å", "its kinetic energy, eV", "its nearest atom, Å", "the slab's kinetic energy, eV", "the potential energy, eV"], "rows": [[1.2, -2.68, 25.03, "H 3.61", 0.0, -0.03], [7.1, -2.03, 25.04, "H 3.10", 0.0, -0.04], [13.0, -1.38, 24.9, "H 2.67", 0.0, 0.1], [18.9, -0.73, 23.82, "O 2.29", 0.06, 1.13], [26.2, -0.02, 13.1, "Hf 1.74", 0.81, 11.03], [30.2, 0.2, 1.22, "Hf 1.57", 3.58, 20.35], [39.7, -0.16, 9.55, "Hf 2.21", 11.96, 3.51], [48.7, -0.78, 10.76, "H 2.85", 11.16, 3.16], [57.7, -1.42, 10.88, "H 3.07", 10.04, 4.17], [98.2, null, null, null, 5.64, 8.61], [503.8, null, null, null, 4.68, 4.98]]}}, "the_hardest_collision": {"about": "The step with the greatest force on the projectile, before anything had left. Its potential energy counts from the slab at rest and the projectile far away, and is a single point in each method on r²SCAN's structures.", "fs": 30.2, "depth_Å": 0.2, "nearest_atom": "Hf", "distance_Å": 1.57, "r²SCAN_force_eV_per_Å": 73.5, "the_projectile's_kinetic_energy_eV": 1.22, "potential_energy_eV": {"r²SCAN": 20.35, "r²SCAN+rVV10": 20.16, "PBEsol": 19.6, "RPBE": 21.22}, "the_methods'_spread": "1.62 eV, which is 6% of the impact's energy"}, "starting_structure": {"about": "36 atoms at and beneath the first contact, relaxed in r²SCAN. All places are in Cartesian Å, with x and y from the aim, and z from the host's top. The line of flight crosses x = y = 0 at z = -1.72.", "cell": [[11.87, 0.0, 0.0], [-4.945, 11.033, 0.0], [0.0, 0.0, 28.5]], "r²SCAN_gap_on_these_k-points_eV": 4.81, "atoms": ["H -2.58 -2.19 0.56", "H 3.68 1.49 0.56", "O 2.89 1.52 0.00", "O -3.38 -2.16 0.00", "H 2.11 -0.05 -0.25", "H -3.50 3.63 -0.25", "O 1.59 -0.80 -0.67", "O -4.02 2.88 -0.67", "O -1.18 1.84 -1.16", "O 4.42 -1.84 -1.16", "O -1.03 -1.93 -1.34", "Hf -0.09 -0.03 -1.72", "O 1.41 -3.40 -1.75", "O -4.20 0.28 -1.75", "O 2.07 3.96 -1.75", "Hf 0.05 3.39 -1.94", "Hf -3.11 -1.57 -1.94", "Hf 3.16 2.10 -1.94", "Hf -0.61 -3.97 -1.94", "O 1.16 1.58 -1.96", "Hf 2.64 -1.82 -2.25", "Hf -2.96 1.86 -2.25", "O 3.59 0.17 -2.67", "O -2.01 3.84 -2.67", "O -2.67 -3.51 -2.67", "O -1.90 0.02 -2.84", "O 0.90 -0.93 -3.20", "O 0.10 3.16 -3.91", "O 2.78 2.12 -4.30", "O -3.48 -1.56 -4.30", "O -2.66 1.97 -4.41", "O 2.94 -1.71 -4.41", "O -1.07 -1.81 -5.02", "Hf -2.19 -0.02 -5.05", "O -0.22 0.60 -5.20", "Hf 0.89 -1.22 -5.22"]}, "notes_on_the_results": {"doubts": ["The total energy rose by up to 1.23 eV (5% of the impact's energy)."]}, "run_times": ["r²SCAN relaxation in VASP (162 atoms): 3,700 s on 32 vCPUs (AMD EPYC).", "single points of a free atom or molecule in VASP, in several spin states (r²SCAN) (1 atoms): 32 s on 16 vCPUs (AMD EPYC).", "a leg of a r²SCAN trajectory in VASP, 7 runs (163 atoms): 3,947 to 7,878 s each on 32 vCPUs (AMD EPYC, Intel Xeon).", "r²SCAN relaxation in VASP, after an impact (162 atoms): 4,643 s on 32 vCPUs (AMD EPYC).", "single points in VASP (r²SCAN, r²SCAN+rVV10, PBEsol, RPBE), 2 runs (162 to 163 atoms): 583 to 646 s each on 32 vCPUs (AMD EPYC).", "single points of a free atom or molecule in VASP, in several spin states (r²SCAN, r²SCAN+rVV10, PBEsol, RPBE) (1 atoms): 54 s on 16 vCPUs (AMD EPYC).", "r²SCAN single point in VASP, with Bader's charges by critic2 (162 atoms): 445 s on 32 vCPUs (AMD EPYC)."]}